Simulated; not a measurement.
{"series": "Diffusion of the host's own atoms along the Σ19 (116)[1-10] symmetric tilt boundary of metals", "what_changes": "the host", "about": "These values are gathered from the members' own records, and the series may have further members that aren't given here. A pair of members is compared in the methods that have both. The methods disagree on it if two put it in opposite orders, each by more than any stated margin, and it's otherwise too close to tell if one is within that margin. Signs are counted likewise. A percentage is null where the mean size is within the margin. Agreement between methods doesn't show that they're right.", "quantities": [{"quantity": "activation energy in the easiest direction, in eV", "methods_and_checks": ["r²SCAN forms and saddles in the DFT code, from a learned potential's search, with the other methods as single points on those structures, scaled to their own lattices. They're at 0 K, with one defect in a small periodic cell. Each activation energy counts from the lowest state in its own cell, so a boundary that binds the mover can have a higher one than the crystal and still carry more. H, B, C, N and O were made to travel only as interstitials. This sort missed its lab check, of activation energies in metals. Differences between guests in one metal were off by 0.41 eV, or 148% of their measured size. Differences between metals' self-diffusion were off by 0.50 eV, or 54% of their measured size. Most guests' measurements are of the triple product, which includes segregation, and were compared with the route's top over the guest in the perfect crystal. The median of three of our higher-energy boundaries stood for a polycrystal. Each was taken in its easiest direction, though a real polycrystal needs the harder ones too."], "members": [{"member": "Mo (bcc)", "note": "For the Mo interstitial, at the boundary: at its highest point along [1-10] the two sides have sheared by 0.4 Å, which one defect couldn't do to a wide boundary, so that barrier may depend on the cell's width.", "r²SCAN": 1.15, "PBEsol": 1.08, "RPBE": 1.09}, {"member": "W (bcc)", "r²SCAN": 1.79, "PBEsol": 1.63, "RPBE": 1.63}], "agreement": {"margin": 0.05, "all methods": {"on_each_member's_sign": {"agree": 2, "disagree": 0}, "on_each_pair's_order": {"agree": 1, "disagree": 0}}, "PBEsol against r²SCAN": {"on_each_member's_sign": {"agree": 2, "disagree": 0}, "on_each_pair's_order": {"agree": 1, "disagree": 0}, "mean_difference": -0.115, "mean_absolute_difference_as_percent_of_the_mean_size": 7.8, "mean_absolute_difference_in_changes_between_members_as_percent_of_their_mean_size": 14.1}, "RPBE against r²SCAN": {"on_each_member's_sign": {"agree": 2, "disagree": 0}, "on_each_pair's_order": {"agree": 1, "disagree": 0}, "mean_difference": -0.11, "mean_absolute_difference_as_percent_of_the_mean_size": 7.5, "mean_absolute_difference_in_changes_between_members_as_percent_of_their_mean_size": 15.6}}}, {"quantity": "activation energy in the easiest direction less the perfect crystal's, in eV", "methods_and_checks": ["r²SCAN forms and saddles in the DFT code, from a learned potential's search, with the other methods as single points on those structures, scaled to their own lattices. They're at 0 K, with one defect in a small periodic cell. Each activation energy counts from the lowest state in its own cell, so a boundary that binds the mover can have a higher one than the crystal and still carry more. H, B, C, N and O were made to travel only as interstitials. This sort missed its lab check, of activation energies in metals. Differences between guests in one metal were off by 0.41 eV, or 148% of their measured size. Differences between metals' self-diffusion were off by 0.50 eV, or 54% of their measured size. Most guests' measurements are of the triple product, which includes segregation, and were compared with the route's top over the guest in the perfect crystal. The median of three of our higher-energy boundaries stood for a polycrystal. Each was taken in its easiest direction, though a real polycrystal needs the harder ones too."], "members": [{"member": "Mo (bcc)", "note": "For the Mo interstitial, at the boundary: at its highest point along [1-10] the two sides have sheared by 0.4 Å, which one defect couldn't do to a wide boundary, so that barrier may depend on the cell's width.", "r²SCAN": -3.26, "PBEsol": -3.14, "RPBE": -2.86}, {"member": "W (bcc)", "r²SCAN": -3.7, "PBEsol": -3.52, "RPBE": -3.24}], "agreement": {"margin": 0.05, "all methods": {"on_each_member's_sign": {"agree": 2, "disagree": 0}, "on_each_pair's_order": {"agree": 1, "disagree": 0}}, "PBEsol against r²SCAN": {"on_each_member's_sign": {"agree": 2, "disagree": 0}, "on_each_pair's_order": {"agree": 1, "disagree": 0}, "mean_difference": 0.15, "mean_absolute_difference_as_percent_of_the_mean_size": 4.3, "mean_absolute_difference_in_changes_between_members_as_percent_of_their_mean_size": 13.6}, "RPBE against r²SCAN": {"on_each_member's_sign": {"agree": 2, "disagree": 0}, "on_each_pair's_order": {"agree": 1, "disagree": 0}, "mean_difference": 0.43, "mean_absolute_difference_as_percent_of_the_mean_size": 12.4, "mean_absolute_difference_in_changes_between_members_as_percent_of_their_mean_size": 13.6}}}]}